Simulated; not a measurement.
{"series": "Diffusion of Ca along the Σ11 (113)[1-10] symmetric tilt boundary of metals", "what_changes": "the host", "about": "These values are gathered from the members' own records, and the series may have further members that aren't given here. A pair of members is compared in the methods that have both. The methods disagree on it if two put it in opposite orders, each by more than any stated margin, and it's otherwise too close to tell if one is within that margin. Signs are counted likewise. A percentage is null where the mean size is within the margin. Agreement between methods doesn't show that they're right.", "quantities": [{"quantity": "activation energy in the easiest direction, in eV", "methods_and_checks": ["r²SCAN forms and saddles in the DFT code, from a learned potential's search, with the other methods as single points on those structures, scaled to their own lattices. They're at 0 K, with one defect in a small periodic cell. Each activation energy counts from the lowest state in its own cell, so a boundary that binds the mover can have a higher one than the crystal and still carry more. H, B, C, N and O were made to travel only as interstitials. This sort missed its lab check, of activation energies in metals. Differences between guests in one metal were off by 0.41 eV, or 148% of their measured size. Differences between metals' self-diffusion were off by 0.50 eV, or 54% of their measured size. Most guests' measurements are of the triple product, which includes segregation, and were compared with the route's top over the guest in the perfect crystal. The median of three of our higher-energy boundaries stood for a polycrystal. Each was taken in its easiest direction, though a real polycrystal needs the harder ones too."], "members": [{"member": "Cu (fcc)", "r²SCAN": 2.03, "PBEsol": 2.06, "RPBE": 1.79}, {"member": "Rh (fcc)", "r²SCAN": 2.59, "PBEsol": 2.75, "RPBE": 2.44}, {"member": "Ir (fcc)", "r²SCAN": 3.36, "PBEsol": 3.31, "RPBE": 3.17}], "agreement": {"margin": 0.05, "all methods": {"on_each_member's_sign": {"agree": 3, "disagree": 0}, "on_each_pair's_order": {"agree": 3, "disagree": 0}}, "PBEsol against r²SCAN": {"on_each_member's_sign": {"agree": 3, "disagree": 0}, "on_each_pair's_order": {"agree": 3, "disagree": 0}, "mean_difference": 0.0467, "mean_absolute_difference_as_percent_of_the_mean_size": 3.0, "mean_absolute_difference_in_changes_between_members_as_percent_of_their_mean_size": 15.8}, "RPBE against r²SCAN": {"on_each_member's_sign": {"agree": 3, "disagree": 0}, "on_each_pair's_order": {"agree": 3, "disagree": 0}, "mean_difference": -0.193, "mean_absolute_difference_as_percent_of_the_mean_size": 7.3, "mean_absolute_difference_in_changes_between_members_as_percent_of_their_mean_size": 6.8}}}, {"quantity": "segregation energy of the lowest state, in eV (negative where it's bound)", "methods_and_checks": ["r²SCAN forms and saddles in the DFT code, from a learned potential's search, with the other methods as single points on those structures, scaled to their own lattices. They're at 0 K, with one defect in a small periodic cell. Each activation energy counts from the lowest state in its own cell, so a boundary that binds the mover can have a higher one than the crystal and still carry more. H, B, C, N and O were made to travel only as interstitials. This sort missed its lab check, of activation energies in metals. Differences between guests in one metal were off by 0.41 eV, or 148% of their measured size. Differences between metals' self-diffusion were off by 0.50 eV, or 54% of their measured size. Most guests' measurements are of the triple product, which includes segregation, and were compared with the route's top over the guest in the perfect crystal. The median of three of our higher-energy boundaries stood for a polycrystal. Each was taken in its easiest direction, though a real polycrystal needs the harder ones too."], "members": [{"member": "Cu (fcc)", "r²SCAN": -1.32, "PBEsol": -1.21, "RPBE": -1.18}, {"member": "Rh (fcc)", "r²SCAN": -0.66, "PBEsol": -0.61, "RPBE": -0.67}, {"member": "Ir (fcc)", "r²SCAN": -1.06, "PBEsol": -0.78, "RPBE": -1.03}], "agreement": {"margin": 0.05, "all methods": {"on_each_member's_sign": {"agree": 3, "disagree": 0}, "on_each_pair's_order": {"agree": 3, "disagree": 0}}, "PBEsol against r²SCAN": {"on_each_member's_sign": {"agree": 3, "disagree": 0}, "on_each_pair's_order": {"agree": 3, "disagree": 0}, "mean_difference": 0.147, "mean_absolute_difference_as_percent_of_the_mean_size": 14.5, "mean_absolute_difference_in_changes_between_members_as_percent_of_their_mean_size": 34.8}, "RPBE against r²SCAN": {"on_each_member's_sign": {"agree": 3, "disagree": 0}, "on_each_pair's_order": {"agree": 3, "disagree": 0}, "mean_difference": 0.0533, "mean_absolute_difference_as_percent_of_the_mean_size": 5.9, "mean_absolute_difference_in_changes_between_members_as_percent_of_their_mean_size": 22.7}}}, {"quantity": "activation energy in the easiest direction less the perfect crystal's, in eV", "methods_and_checks": ["r²SCAN forms and saddles in the DFT code, from a learned potential's search, with the other methods as single points on those structures, scaled to their own lattices. They're at 0 K, with one defect in a small periodic cell. Each activation energy counts from the lowest state in its own cell, so a boundary that binds the mover can have a higher one than the crystal and still carry more. H, B, C, N and O were made to travel only as interstitials. This sort missed its lab check, of activation energies in metals. Differences between guests in one metal were off by 0.41 eV, or 148% of their measured size. Differences between metals' self-diffusion were off by 0.50 eV, or 54% of their measured size. Most guests' measurements are of the triple product, which includes segregation, and were compared with the route's top over the guest in the perfect crystal. The median of three of our higher-energy boundaries stood for a polycrystal. Each was taken in its easiest direction, though a real polycrystal needs the harder ones too."], "members": [{"member": "Cu (fcc)", "r²SCAN": 0.68, "PBEsol": 0.59, "RPBE": 0.63}, {"member": "Rh (fcc)", "r²SCAN": -0.57, "PBEsol": -0.76, "RPBE": -0.47}, {"member": "Ir (fcc)", "r²SCAN": -0.42, "PBEsol": -0.84, "RPBE": -0.35}], "agreement": {"margin": 0.05, "all methods": {"on_each_member's_sign": {"agree": 3, "disagree": 0}, "on_each_pair's_order": {"agree": 2, "disagree": 1}}, "PBEsol against r²SCAN": {"on_each_member's_sign": {"agree": 3, "disagree": 0}, "on_each_pair's_order": {"agree": 2, "disagree": 1}, "mean_difference": -0.233, "mean_absolute_difference_as_percent_of_the_mean_size": 41.9, "mean_absolute_difference_in_changes_between_members_as_percent_of_their_mean_size": 26.4}, "RPBE against r²SCAN": {"on_each_member's_sign": {"agree": 3, "disagree": 0}, "on_each_pair's_order": {"agree": 3, "disagree": 0}, "mean_difference": 0.04, "mean_absolute_difference_as_percent_of_the_mean_size": 13.2, "mean_absolute_difference_in_changes_between_members_as_percent_of_their_mean_size": 12.0}}}, {"quantity": "activation energy of that mover's dilute flux in the easiest direction less the perfect crystal's, in eV (with the segregation energy counted)", "methods_and_checks": ["r²SCAN forms and saddles in the DFT code, from a learned potential's search, with the other methods as single points on those structures, scaled to their own lattices. They're at 0 K, with one defect in a small periodic cell. Each activation energy counts from the lowest state in its own cell, so a boundary that binds the mover can have a higher one than the crystal and still carry more. H, B, C, N and O were made to travel only as interstitials. This sort missed its lab check, of activation energies in metals. Differences between guests in one metal were off by 0.41 eV, or 148% of their measured size. Differences between metals' self-diffusion were off by 0.50 eV, or 54% of their measured size. Most guests' measurements are of the triple product, which includes segregation, and were compared with the route's top over the guest in the perfect crystal. The median of three of our higher-energy boundaries stood for a polycrystal. Each was taken in its easiest direction, though a real polycrystal needs the harder ones too."], "members": [{"member": "Cu (fcc)", "r²SCAN": -0.64, "PBEsol": -0.63, "RPBE": -0.55}, {"member": "Rh (fcc)", "r²SCAN": -1.23, "PBEsol": -1.37, "RPBE": -1.14}, {"member": "Ir (fcc)", "r²SCAN": -1.49, "PBEsol": -1.62, "RPBE": -1.38}], "agreement": {"margin": 0.05, "all methods": {"on_each_member's_sign": {"agree": 3, "disagree": 0}, "on_each_pair's_order": {"agree": 3, "disagree": 0}}, "PBEsol against r²SCAN": {"on_each_member's_sign": {"agree": 3, "disagree": 0}, "on_each_pair's_order": {"agree": 3, "disagree": 0}, "mean_difference": -0.0867, "mean_absolute_difference_as_percent_of_the_mean_size": 8.3, "mean_absolute_difference_in_changes_between_members_as_percent_of_their_mean_size": 17.6}, "RPBE against r²SCAN": {"on_each_member's_sign": {"agree": 3, "disagree": 0}, "on_each_pair's_order": {"agree": 3, "disagree": 0}, "mean_difference": 0.0967, "mean_absolute_difference_as_percent_of_the_mean_size": 8.6, "mean_absolute_difference_in_changes_between_members_as_percent_of_their_mean_size": 2.4}}}]}